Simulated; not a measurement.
{"reaction": "ScCp2Cl + BH3 → ScHCp2 + BH2Cl", "what": "Exchange of ligands in the gas: Cl on Sc changes places with H on the B of BH3.", "abbreviations": {"Cp": "cyclopentadienyl, C5H5"}, "about": "One reaction of two uncharged molecules in the gas. The first is a precursor for atomic layer or chemical vapour deposition, a fragment of one or the product of its earlier exchanges, and the other a co-reactant, etchant, by-product or radical that it may meet. Such reactions run where doses overlap, and are only analogues of those on a surface. The reaction was listed by rule, so the same pair may react faster in another way, and its molecules may never have been made. Each is taken as a monomer, though some, such as BH3 and many of Al's, dimerise. Formulas show which atoms are joined, and no multiple bonds.", "method": {"program": "PySCF 2.15.1, in Gaussian basis sets with density fitting. Elements beyond Kr have scalar-relativistic core potentials, and lighter ones no relativity.", "search": "The learned potential OrbMol-v2 searched each molecule's shapes, conformers and spins. It sought the path from random guesses with the bonds half made, and by drawing the free molecules together, and followed each saddle down on both sides. Isomers of one complex are taken to interconvert freely.", "structures": "The lowest few forms of each molecule and the lowest path's saddles were relaxed in ωB97X-D3(BJ), in def2-TZVP with def2-SVP on C and H. So were that path's intermediates, and the reactants' complex and the deepest one where the potential binds them by over 34 kJ/mol, in one whole spin. That functional also gave the harmonic vibrations (by finite differences), the dipoles, the Mayer bond orders and the Hirshfeld charges, whose free atoms are spherical, spin-restricted Hartree–Fock ones.", "energies": "Single points on those structures in def2-TZVPD, with no counterpoise correction. ωB97M-V is the main method, and each molecule has the spin that is lowest in it. Open shells are unrestricted, and so is a singlet saddle, pair's complex or molecule with a partly filled d shell, where ωB97X-D3(BJ) finds that lower. Those states were tested for stability only in that functional, from which the others start. The d⁰ molecules of Cr, Ru and Os were tested too, unless a doubt says otherwise, but are taken as open shells only where all four functionals prefer that by 8 kJ/mol or more, since exact exchange favours it. Other singlet molecules are restricted and untested. r²SCAN has no exact exchange, and usually puts barriers too low. Spin–orbit coupling is left out, but for the levels of free O, OH and halogen atoms, which are from separate first-order PBE0 runs in our DFT code.", "thermal_terms": "Ideal gases at 1 bar, of rigid rotors with unscaled harmonic vibrations, each in one conformer. The entropy of modes under about 100 cm⁻¹ is damped by Grimme's formula. All the methods share these terms.", "rates": "Transition-state theory from the free reactants over each saddle, with Eckart's tunnelling. That is in series with their meeting, as hard spheres 5 Å across, and with the products' parting, by detailed balance with such a meeting (or for a single product, with its falling apart at kT/h). They're forward rates, in the limit of high pressure, with any complex in a steady state. An error of 10 kJ/mol changes one eightfold at 300 °C. The shared entropies' error can be tenfold too, and isn't in the spread."}, "known_errors": ["Against measurements on small molecules, ωB97M-V missed three of our five marks. Its reaction enthalpies are off by 7 kJ/mol on average (8%) in 27 cases with no transition metal, which passed, and by 20 (24%) in 14 with one, which missed. Its 16 rates of abstraction are off threefold on average, which passed. Its 12 other rates are off twentyfold, and their changes between like cases by 106%, which missed. The worst are its only two of transition metals: Ti(NMe2)4 with NH3 is ten million times too slow, for no known reason, and Fe(CO)4 with H2, which changes spin, 20,000 times too fast. Its 20 activation energies are off by 7 kJ/mol (42%), which missed. In that order CCSD(T), which lacks that Ti case, is off by 6%, 16%, elevenfold, eightfold and 21%. Four more cases have no calculated rate. Nearly all the rates are of silanes and germanes, and none is of Mo, W, Ru, Rh or Ir, nor of an exchange between centres, a silylation, an addition to an oxo or a transfer of O.", "In 47 random cases with a rate, most of them small, a separate search from other random starts gave one over ten times higher in 1 (2%), by 300,000 times, and over ten times lower in 2.", "DFT refines only the potential's lowest saddle for a stage, unless that fails. "], "molecules": {"ScCp2Cl": {"spin": "singlet", "reacting_bonds": ["Sc–Cl 2.37 Å, order 1.00"], "charges_e": ["Sc +0.44"], "dipole_D": 3.62, "symmetry_number": 1}, "BH3": {"spin": "singlet", "reacting_bonds": ["B–H 1.20 Å, order 0.98"], "charges_e": ["B +0.18"], "dipole_D": 0.0, "symmetry_number": 6}, "ScHCp2": {"spin": "singlet", "reacting_bonds": ["Sc–H 1.82 Å, order 0.96"], "charges_e": ["Sc +0.40"], "dipole_D": 1.98, "symmetry_number": 2}, "BH2Cl": {"spin": "singlet", "reacting_bonds": ["B–Cl 1.74 Å, order 1.32"], "charges_e": ["B +0.17"], "dipole_D": 0.64, "symmetry_number": 2}}, "reaction_enthalpy_at_298_K_kJ_mol": {"ωB97M-V": 114.2, "PW6B95-D3(BJ)": 117.4, "PBE0-D3(BJ)": 114.1, "r²SCAN-D4": 118.5, "range": "4.4 kJ/mol, 4% of their mean size", "signs": "agree"}, "of_which_zero_point_kJ_mol": -3.4, "ωB97M-V_reaction_free_energy_at_1_bar_kJ_mol": {"100 °C": 109.7, "200 °C": 108.3, "300 °C": 106.9, "400 °C": 105.5}, "paths": [{"whole_spin": "singlet", "tries": 100, "path": "The lowest found. A lower one may exist.", "stages": [{"no_barrier": "On the potential the free reactants can fall together into an intermediate with both the old and the new bonds with no barrier. ωB97X-D3(BJ) single points at 24 places on that approach, from +5 to -124 kJ/mol over those molecules in their lowest spins, show none over 4 kJ/mol, though one between two of them wouldn't show, and that functional and basis tend to bind more than ωB97M-V does."}, {"no_barrier": "On the potential the free products can fall together into an intermediate with both the old and the new bonds with no barrier. ωB97X-D3(BJ) single points at 26 places on that approach, from +5 to -257 kJ/mol over those molecules in their lowest spins, show none over 4 kJ/mol, though one between two of them wouldn't show, and that functional and basis tend to bind more than ωB97M-V does."}], "lowest_complexes_found": [{"what": "an intermediate with both the old and the new bonds", "enthalpy_over_the_free_reactants_at_298_K_kJ_mol": {"ωB97M-V": -108.9, "PW6B95-D3(BJ)": -117.2, "PBE0-D3(BJ)": -120.6, "r²SCAN-D4": -117.1, "range": "11.7 kJ/mol, 10% of their mean size", "signs": "agree"}, "entropy_at_298_K_J_mol_K": -161.7, "parting": ["Sc–Cl 2.50 Å, order 0.60", "B–H 1.25 Å, order 0.66"], "forming": ["Sc–H 2.00 Å, order 0.31", "B–Cl 1.96 Å, order 0.69"], "other_bonds_between_the_two": ["Sc–B 2.71 Å, order 0.18"], "charge_on_the_first_reactants_atoms_e": 0.26}, {"what": "the reactants' complex", "enthalpy_over_the_free_reactants_at_298_K_kJ_mol": {"ωB97M-V": -61.8, "PW6B95-D3(BJ)": -69.8, "PBE0-D3(BJ)": -77.6, "r²SCAN-D4": -77.7, "range": "15.9 kJ/mol, 22% of their mean size", "signs": "agree"}, "entropy_at_298_K_J_mol_K": -161.7, "parting": ["Sc–Cl 2.35 Å, order 1.05", "B–H 1.25 Å, order 0.65"], "forming": ["Sc–H 1.95 Å, order 0.32", "B–Cl 4.07 Å, order 0.00"], "other_bonds_between_the_two": ["Sc–B 2.56 Å, order 0.26", "C–B 1.77 Å, order 0.64"], "charge_on_the_first_reactants_atoms_e": 0.25}]}], "rates": {"no_saddle": "The methods enter only by the reaction's free energy, so their agreement says nothing of the rate's error.", "°C": [100, 200, 300, 400], "log10_rate_constant_cm3_per_molecule_and_s": {"ωB97M-V": [-24.8, -21.3, -19.1, -17.5], "PW6B95-D3(BJ)": [-25.2, -21.7, -19.4, -17.7], "PBE0-D3(BJ)": [-24.8, -21.3, -19.1, -17.5], "r²SCAN-D4": [-25.4, -21.8, -19.5, -17.8], "range": [0.6, 0.5, 0.4, 0.3]}, "ωB97M-V_log10_chance_per_collision": [-15.6, -12.2, -10.0, -8.4], "ωB97M-V_limited_at_300_°C_by": "the products' parting, so this is only a ceiling, and the need to line up can make the real rate far lower"}, "run_times": ["search over shapes, conformers and spins, with the learned potential OrbMol-v2, 4 runs (4 to 22 atoms): 12 to 125 s each on 4 vCPUs (AMD EPYC).", "ωB97X-D3(BJ) relaxations and vibrations, and single points in four functionals, in PySCF, 2 runs (22 atoms): 1,483 to 3,565 s each on 8 vCPUs (AMD EPYC, Intel Xeon).", "ωB97X-D3(BJ) relaxations and vibrations, and single points in four functionals, in PySCF, 2 runs (4 atoms): 14 to 18 s each on 4 vCPUs (AMD EPYC).", "search for a reaction's path, with the learned potential OrbMol-v2 (26 atoms): 986 s on 16 vCPUs (AMD EPYC).", "ωB97X-D3(BJ) single points along a path, in PySCF, 2 runs (26 atoms): 405 to 693 s each on 16 vCPUs (AMD EPYC).", "ωB97X-D3(BJ) relaxation of a complex, its vibrations, and single points in four functionals, in PySCF, 2 runs (26 atoms): 2,209 to 2,590 s each on 16 vCPUs (AMD EPYC)."]}